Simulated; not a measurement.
{"formula": "Fr2K2OI2", "space_group": "I4/mmm", "property": "effective masses", "method": {"name": "r²SCAN+rVV10 without spin–orbit coupling or phonons, as the bare bands' conductivity masses, averaged over each edge's carriers at 300 K", "program": "The DFT code and BoltzTraP2 26.3.1"}, "notes": ["A carrier's mass is the harmonic mean over directions.", "The distance to the next band is the least at one k-point, among the states within 0.1 eV of the edge.", "Spin–orbit coupling on its heavy atoms can change the masses markedly.", "The remaining notes are on the crystal's structure and ground state.", "Nearly all the compounds of Fr from which the hull is built are copies of like elements' compounds, so a missing competing phase is likelier than usual.", "The gap in r²SCAN+rVV10 is typically 20 to 30% too narrow, by our tests."], "caution": "Some of these results are doubtful; see the notes after them.", "structure": {"cell": {"a": 5.486, "c": 18.712}, "sites": [["Fr", "4e", 0, 0, 0.1506], ["K", "4c", 0, 0.5, 0], ["O", "2a", 0, 0, 0], ["I", "4e", 0, 0, 0.3723]], "relaxed_in": "r²SCAN+rVV10", "starting_structure": "a guess, made by putting other elements into another crystal's structure, with its cell estimated from like compounds, by learned potentials and a fit to DFT's volumes"}, "values": {"electron_mass_mₑ": 0.33, "electron_masses_by_direction_mₑ": {"in the ab plane": 0.32, "along c": 0.34}, "electron_density_of_states_mass_mₑ": 0.32, "effective_density_of_conduction_states_at_300_K_per_cm3": 4.5e+18, "conduction_bottom_at": "Γ", "distance_to_the_next_conduction_band_eV": 0.55, "hole_mass_mₑ": 5.1, "hole_masses_by_direction_mₑ": {"in the ab plane": 11, "along c": 2.5}, "hole_density_of_states_mass_mₑ": 6.2, "effective_density_of_valence_states_at_300_K_per_cm3": 3.9e+20, "valence_top_at": "Γ", "distance_to_the_next_valence_band_eV": 0.0}, "ground_state": {"method": "r²SCAN+rVV10", "program": "dft", "energy_above_hull_meV_per_atom": 10, "magnetic_order": "none"}, "notes_on_the_results": {"on_the_method": {"known_error": "We have no test on bands as narrow as its holes', whose masses depend strongly on the functional, and whose real carriers often hop as small polarons, while in our tests the electrons' masses of 12 semiconductors were 8% off HSE06's."}}, "run_times": {"this_property": ["r²SCAN+rVV10 single point with band energies, 2 runs (7 atoms, 36 k-points): 32 s (bands at 30 k-points) and 36 s (bands at 29 k-points) on 4 vCPUs (Intel Xeon).", "r²SCAN+rVV10 single point with band energies, 4 runs (7 atoms, 36 k-points): from 21 s (bands at 131 k-points) to 43 s (bands at 320 k-points) on 16 vCPUs (Intel Xeon), summing to 2.0 min.", "BoltzTraP2, band interpolation and Boltzmann transport (7 atoms, 5 bands, 271 irreducible k-points): 9 s on 4 vCPUs (AMD EPYC).", "Together these used 37 vCPU-minutes."]}}